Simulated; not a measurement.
{"property": "binding of a point defect to a dislocation", "host": "W", "host_structure": "bcc", "dislocation": "1/2⟨111⟩ edge dislocation", "burgers_vector": "1/2⟨111⟩, 2.73 Å long", "line": "⟨112⟩", "glide_plane": "{110}", "defect": "Cu in place of W", "series": ["Substitutes for W, and its vacancy, at the 1/2⟨111⟩ edge dislocation in W, by defect", "Cu in place of W at the dislocations of W, by dislocation", "Substitutional Cu at the 1/2⟨111⟩ edge dislocation in bcc elements, by host"], "definition": "The defect's energy in the perfect crystal less that at its best place found at the core, each over the same cell without it, so that a positive value means attraction. The defect is defined by the atoms added and removed, and may take any shape.", "cell": "A periodic cell of 609 atoms, 7.7 Å long along the line, has two straight dislocations of opposite sign. Each lies 24 Å from the nearest other, and the cell was strained to cancel its mean normal stresses across the line, which leaves shear stresses of up to 0.2 GPa. One dislocation takes the defect.", "method": "Plane-wave PAW DFT in our DFT code, at 0 K, with no vibrations or spin–orbit coupling. Every run has a cutoff of 330 eV (the middle of its fade, and below the program's default for many elements), with our DFT code's larger frozen core for W, and Gaussian smearing of 0.25 eV. PBEsol relaxed the structures, at its own lattice. The values in r²SCAN and RPBE are single points on those, scaled to each one's own volume. Each supercell's energy follows our DFT code's search for lower electronic states, magnetic ones included. The reference is a perfect supercell of 216 atoms with the same length along the line. Forces are under 0.02 eV/Å, with the atoms over 11 Å across the line from the defect held, on a 1×1×2 k-mesh that is shifted by a quarter step. Half-shifted meshes of 2×2×8 and 3×3×8 in the two cells, run from the same moments with no new search, change PBEsol's binding by +0.07 eV, which is added to each method's value. They also decide between places within 0.08 eV.", "search": "At the core the learned potential PET-MAD made 48 relaxations, from unlike sites and from random leaps. DFT relaxed 6 structures: the lowest of those and some sites picked for their strain or bonding. The perfect crystal was searched likewise, with 1 in DFT.", "known_errors": "This kind of calculation narrowly missed its check against measurements. r²SCAN gave 9 of 13 bindings within a factor of 1.5 (median error 18%), while H in Al, N in Fe, O in Ta and Ag in Al were 36 to 70% too weak. Differences between like cases had 13 of 16 signs right, but a median error of 53%, where 50% was allowed. That covers only the hosts Al, Fe, Ni, Cu, Ag, Ta and W. In a test with embedded-atom potentials, this cell bound a vacancy 6% more strongly in W and 2% more strongly in Fe than a cell over twice as wide. In 5 DFT repeats, a line at least half as long again changed the binding by 0.015 eV (3%) on average. In 11 random cases, a search twice as wide and from another seed changed none by over 0.03 eV (3%). On nine bindings in Al, Cu, Mo and W, eight of them in smaller cells, r²SCAN in VASP differed by 0.012 eV (2%) on average, and by at most 0.035 eV (9%). On 27 in Al, Nb and Ta it differed by 0.029 eV (4%) on average, and most for Fe, whose moments differed too: by 0.12 eV (14%) in Ta, and by 0.23 eV in Nb, where our DFT code found no binding. In 58 tests of r²SCAN, PBEsol and RPBE on small cells, these settings gave forces within 0.5% of those at 600 eV with the default cores.", "binding_energy_eV": {"PBEsol": 1.46, "r²SCAN": 1.62, "RPBE": 1.35}, "agreement": "All find attraction. They span 0.27 eV, or 18% of their mean size.", "by_place": {"about": "PBEsol's binding at each unlike place that it relaxed, on the relaxations' mesh, plus the finer meshes' change of the best place's binding. So the other rows can be 0.1 eV off.", "columns": ["x from the core's middle (Å)", "y", "the clean site's volume (% over the crystal's)", "nearest atoms", "binding (eV)"], "rows": [[-0.2, -0.7, -2.8, "12 W at 2.45–3.03 Å", 1.46], [0.7, -0.7, -3.0, "12 W at 2.45–3.05 Å", 1.43], [-1.1, -0.7, -2.9, "11 W at 2.45–3.00 Å", 1.37], [0.8, 1.7, 16.7, "10 W at 2.56–2.99 Å", 0.56], [-0.2, -3.0, -5.0, "14 W at 2.60–3.17 Å", 0.34], [-4.7, -14.0, -0.1, "14 W at 2.72–3.13 Å", -0.03, "between the dislocations"]]}, "structures_in_PBEsol": {"about": "Of the main states. Atoms are given in Å from the guest, with z along the line, and at the core y normal to {110}. The crystal's nearest neighbours are 2.73 Å apart. A Löwdin charge depends on its basis, and suits only a comparison of the two places.", "clean_core": {"atoms_unlike_the_crystal's_by_common_neighbour_analysis_in_7.73_ang_of_line": {"other": 12}}, "at_the_core": {"ang_from_the_core's_middle": 0.7, "side": "the extra half-plane's (compressed)", "clean_site's_Voronoi_volume_percent_over_the_crystal's": -2.8, "nearest_atoms": "12 W at 2.45–3.03 Å", "ang_off_its_site": 0.07, "host_atoms_that_moved_over_0.3_bonds": 0, "Lowdin_charge_e": 0.66, "moment_added_to_the_cell_muB": 0.0, "atoms": ["Cu 0.00 0.00 0.00", "W -2.44 0.21 -0.09", "W 2.44 0.19 0.11", "W 0.87 -2.16 -1.27", "W -0.87 -2.15 1.29", "W -0.81 0.07 -2.61", "W 0.82 0.07 2.62", "W 0.60 2.36 1.28", "W -0.65 2.36 -1.26", "W 1.64 0.10 -2.45", "W -1.64 0.11 2.47", "W -1.72 -2.11 -1.28", "W 1.72 -2.13 1.30", "W 2.74 2.49 -1.23", "W -2.76 2.50 1.25"]}, "in_the_perfect_crystal": {"nearest_atoms": "14 W at 2.73–3.12 Å", "ang_off_its_site": 0.0, "host_atoms_that_moved_over_0.3_bonds": 0, "Lowdin_charge_e": 0.65, "moment_added_to_the_cell_muB": 0.0, "atoms": ["Cu 0.00 0.00 0.00", "W 0.91 -2.23 -1.29", "W 0.91 0.00 2.58", "W -0.91 2.23 1.29", "W 2.74 0.00 0.00", "W -0.91 0.00 -2.58", "W -2.74 0.01 -0.01", "W -0.91 -2.24 1.30", "W 0.91 2.24 -1.30", "W -1.80 0.00 2.54", "W 1.80 0.01 -2.54", "W 1.80 -2.20 1.28", "W -1.80 -2.20 -1.27", "W 1.80 2.21 1.27", "W -1.80 2.21 -1.28"]}}, "run_times": ["PBEsol relaxation of the host alone in the dipole's cell, with a search for lower electronic states, in our DFT code (609 atoms): 160 s on one H200.", "a search of a defect's sites and shapes, with the learned potential PET-MAD, 2 runs (216 to 609 atoms): 58 to 195 s each on 16 vCPUs (AMD EPYC).", "PBEsol relaxation of the defect in the dipole's cell, with a search for lower electronic states, in our DFT code, 2 runs (609 atoms): 139 to 141 s each on one H200.", "PBEsol relaxation of the defect in the dipole's cell, with a search for lower electronic states, in our DFT code, 4 runs (609 atoms): 124 to 132 s each on one H100.", "PBEsol single point of the host alone in the dipole's cell, on a finer mesh, in our DFT code (609 atoms): 91 s on one H200.", "PBEsol single point of the defect in the dipole's cell, on a finer mesh, in our DFT code, 2 runs (609 atoms): 88 to 90 s each on one H100.", "r²SCAN single point of the defect in the dipole's cell, with a search for lower electronic states, in our DFT code (609 atoms): 201 s on one H200.", "r²SCAN single point of the host alone in the dipole's cell, with a search for lower electronic states, in our DFT code (609 atoms): 192 s on one H200.", "RPBE single point of the defect in the dipole's cell, with a search for lower electronic states, in our DFT code (609 atoms): 119 s on one H200.", "RPBE single point of the host alone in the dipole's cell, with a search for lower electronic states, in our DFT code (609 atoms): 109 s on one H200.", "PBEsol relaxation of the host alone in the perfect supercell, with a search for lower electronic states, in our DFT code (216 atoms): 879 s on 8 vCPUs (AMD EPYC).", "PBEsol relaxation of the defect in the perfect supercell, with a search for lower electronic states, in our DFT code (216 atoms): 1,139 s on 8 vCPUs (AMD EPYC).", "PBEsol single point of the host alone in the perfect supercell, on a finer mesh, in our DFT code (216 atoms): 26 s on one H200.", "PBEsol single point of the defect in the perfect supercell, on a finer mesh, in our DFT code (216 atoms): 30 s on one H200.", "r²SCAN single point of the defect in the perfect supercell, with a search for lower electronic states, in our DFT code (216 atoms): 1,447 s on 8 vCPUs (AMD EPYC).", "r²SCAN single point of the host alone in the perfect supercell, with a search for lower electronic states, in our DFT code (216 atoms): 1,447 s on 8 vCPUs (AMD EPYC).", "RPBE single point of the defect in the perfect supercell, with a search for lower electronic states, in our DFT code (216 atoms): 847 s on 8 vCPUs (AMD EPYC).", "RPBE single point of the host alone in the perfect supercell, with a search for lower electronic states, in our DFT code (216 atoms): 934 s on 8 vCPUs (AMD EPYC)."]}